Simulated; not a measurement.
{"formula": "PtIn8O8", "space_group": "Fm-3m", "property": "effective masses", "method": {"name": "r²SCAN without spin–orbit coupling or phonons, as the bare bands' conductivity masses, averaged over each edge's carriers at 300 K", "program": "The DFT code and BoltzTraP2 26.3.1", "known_error": "We have no test on bands as narrow as its holes', whose masses depend strongly on the functional, and whose real carriers often hop as small polarons, while in our tests the electrons' masses of 12 semiconductors were 8% off HSE06's."}, "notes": ["The distance to the next band is the least at one k-point, among the states within 0.1 eV of the edge.", "Spin–orbit coupling on its heavy atoms can change the masses markedly.", "Coordinates of k are in the reciprocal axes of the conventional cell.", "The remaining notes are on the crystal's structure and ground state.", "The gap of an oxide of Zn, Cd, In or tetravalent Sn in r²SCAN is often half the real one."], "values": {"electron_mass_mₑ": 0.14, "electron_density_of_states_mass_mₑ": 0.13, "effective_density_of_conduction_states_at_300_K_per_cm3": 1.2e+18, "conduction_bottom_at": "Γ", "distance_to_the_next_conduction_band_eV": 3.02, "hole_mass_mₑ": 4.5, "hole_density_of_states_mass_mₑ": 16, "effective_density_of_valence_states_at_300_K_per_cm3": 1.6e+21, "valence_top_at": "near k = (0.28, 0, 0)", "distance_to_the_next_valence_band_eV": 0.0}, "structure": {"cell": {"a": 10.257}, "sites": [["Pt", "4a", 0, 0, 0], ["In", "8c", 0.25, 0.25, 0.25], ["In", "24e", 0.2559, 0, 0], ["O", "32f", 0.3662, 0.3662, 0.3662]], "relaxed_in": "r²SCAN", "starting_structure": "a guess, made by putting other elements into another crystal's structure, and relaxing or resizing it with learned potentials"}, "ground_state": {"method": "r²SCAN", "program": "dft", "energy_above_hull_meV_per_atom": 0, "magnetic_order": "none"}, "notes_on_the_results": {"notes": ["The valence band comes within 0.02 eV of its top at Γ too.", "Two bands meet at the valence top."]}, "run_times": {"this_property": ["r²SCAN single point with band energies, 2 runs (17 atoms, 4×4×4 k-mesh): 8 s (bands at 1 k-point) and 14 s (bands at 16 k-points) on 4 vCPUs (AMD EPYC).", "r²SCAN single point with band energies, 5 runs (17 atoms, 4×4×4 k-mesh): from 8 s (bands at 51 k-points) to 18 s (bands at 320 k-points) on 16 vCPUs (AMD EPYC), summing to 69 s.", "BoltzTraP2, band interpolation and Boltzmann transport (17 atoms, 4 bands, 331 irreducible k-points): 7 s on 4 vCPUs (AMD EPYC).", "Together these used 20 vCPU-minutes."]}}